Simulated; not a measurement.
{"formula": "Fr2Na3Br5", "space_group": "C2/m", "property": "orbital make-up of the electronic states", "method": {"name": "r²SCAN+rVV10, with Löwdin's projections of the states", "program": "our DFT code", "known_error": "In our tests on 61 crystals, our DFT code and VASP agreed within 0.05 eV on a centre and 1 point on a share nine times in ten, but another choice of orbitals often changes a share by 10 to 60% of itself, and typically moves a centre by 0.1 eV, or by 0.3 for an early metal's d and 0.7 for a metal's p."}, "notes": ["Our DFT code projects the states on free atoms' orbitals, made orthogonal by Löwdin's method, and our own script averages over energy, so counts and shares are approximate.", "A shell's centre is the mean energy of the middle 80% of its filled states, over all its element's atoms, and its marks are the means around their 10% and 90% points. Its count includes its share of the bonds, so a formally empty shell has one too.", "Energies are from the valence-band top, and states are counted down to −17 eV. A shell may have gaps between its marks, so its centre is a mean and needn't be a level. Weight in a distant band can pull a mark far out, and the centre too.", "The shares of the highest filled and the lowest empty state are means over any states that are degenerate with them. Those within 0.3 eV can differ, since a flatter band nearby can outweigh that state.", "These states are calculated without spin–orbit coupling, which would split Br 4p.", "The remaining notes are on the crystal's structure and ground state.", "Nearly all the compounds of Fr from which the hull is built are copies of like elements' compounds, so a missing competing phase is likelier than usual.", "The gap of a halide in r²SCAN+rVV10 is typically 25 to 35% too narrow, by our tests.", "With spin–orbit coupling a gap in r²SCAN+rVV10 is usually too narrow, so it needn't be nearer the real one than the gap without."], "caution": "Some of these results are doubtful; see the notes after them.", "structure": {"cell": {"a": 16.142, "b": 4.633, "c": 11.408, "beta": 124.78}, "sites": [["Fr", "4i", 0.1761, 0, 0.7722], ["Na", "2a", 0, 0, 0], ["Na", "4i", 0.3835, 0, 0.6198], ["Br", "2d", 0, 0.5, 0.5], ["Br", "4i", 0.1879, 0, 0.3178], ["Br", "4i", 0.4286, 0, 0.0918]], "relaxed_in": "r²SCAN+rVV10", "starting_structure": "a guess, made by putting other elements into another crystal's structure, with its cell estimated from like compounds, by learned potentials and a fit to DFT's volumes"}, "values": {"filled_shells": {"Br 4p": {"electrons_per_atom": 5.8, "centre_eV": -0.79, "lower_mark_eV": -1.5, "upper_mark_eV": -0.2}}, "shares_within_0.3_eV_of_the_valence_band_top_percent": {"Br 4p": 97, "the rest": 3}, "shares_within_0.3_eV_of_the_conduction_band_bottom_percent": {"Br 4p": 2, "the rest": 98}, "shares_of_the_highest_filled_state_percent": {"Br 4p": 97, "the rest": 3}, "shares_of_the_lowest_empty_state_percent": {"the rest": 100}}, "ground_state": {"method": "r²SCAN+rVV10", "program": "our DFT code", "energy_above_hull_meV_per_atom": 46, "magnetic_order": "none"}, "notes_on_the_results": {"notes": ["The rest of the states lies in shells that aren't named, such as most elements' outer s, or in no orbital, as between the atoms. At the conduction-band bottom it is so large that the named shells are a poor description. Most metals' empty p shells aren't projected on, so their neighbours' counts and shares take in part of that weight."]}, "run_times": {"this_property": ["Our DFT code, r²SCAN+rVV10 single point with density of states (10 atoms, 6×6×6 k-mesh, 13×13×13 k-mesh for the density of states): 92 s on 16 vCPUs (Intel Xeon)."]}}